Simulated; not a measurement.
{"formula": "MgHf2O5", "space_group": "Cmcm", "property": "infrared spectrum", "method": {"name": "r²SCAN, from the harmonic vibrations at Γ and the Born charges", "program": "dft", "known_error": "In our tests of r²SCAN on 200 measured infrared and Raman lines of 41 crystals, half of the frequencies were within 1.6% and nine in ten within 7%, soft ones worst, but no intensity was compared with a measurement."}, "notes": ["By symmetry, the optical modes are 8Ag + 5B1g + 3B2g + 8B3g, seen in Raman spectra alone; 7B1u + 7B2u + 4B3u, seen in infrared spectra alone; and 3Au, seen in neither.", "Only a few kinds of bond are examined in naming a mode's motion, so it may also stretch others.", "The lines are at their harmonic, transverse frequencies. Stability away from Γ wasn't calculated. Intensities are areas, averaged over directions and for a mole of the formula as it's written. A relative one has the largest as 100, and is null where symmetry forbids the line. Brackets give the direction of the field that is absorbed. Only the main shares of the kinetic energy are given.", "The values leave out spin–orbit coupling.", "The remaining notes are on the crystal's structure and ground state.", "The gap in r²SCAN is typically 20 to 30% too narrow, by our tests."], "values": {"infrared_active_lines": 18, "strongest_line_cm-1": 555, "its_intensity_km_per_mol": 1335, "total_intensity_km_per_mol": 7153, "highest_polar_longitudinal_frequency_cm-1": 799, "lines": [{"frequency_cm-1": 66, "symmetry": "B1u (∥ c)", "relative_intensity": 0, "raman_active": false, "kinetic_energy": "Hf 85%"}, {"frequency_cm-1": 75, "symmetry": "Au", "relative_intensity": null, "raman_active": false, "kinetic_energy": "Hf 89%"}, {"frequency_cm-1": 115, "symmetry": "B1g", "relative_intensity": null, "raman_active": true, "kinetic_energy": "Hf 86%"}, {"frequency_cm-1": 128, "symmetry": "B2g", "relative_intensity": null, "raman_active": true, "kinetic_energy": "Hf 97%"}, {"frequency_cm-1": 130, "symmetry": "B3g", "relative_intensity": null, "raman_active": true, "kinetic_energy": "Hf 95%"}, {"frequency_cm-1": 131, "symmetry": "B2u (∥ b)", "relative_intensity": 0, "raman_active": false, "kinetic_energy": "Hf 83%, O 17%"}, {"frequency_cm-1": 150, "symmetry": "B2g", "relative_intensity": null, "raman_active": true, "kinetic_energy": "O 99%"}, {"frequency_cm-1": 163, "symmetry": "Ag", "relative_intensity": null, "raman_active": true, "kinetic_energy": "Hf 74%"}, {"frequency_cm-1": 167, "symmetry": "B1g", "relative_intensity": null, "raman_active": true, "kinetic_energy": "O 80%"}, {"frequency_cm-1": 171, "symmetry": "Ag", "relative_intensity": null, "raman_active": true, "kinetic_energy": "Hf 92%"}, {"frequency_cm-1": 202, "symmetry": "B3g", "relative_intensity": null, "raman_active": true, "kinetic_energy": "Hf 86%"}, {"frequency_cm-1": 212, "symmetry": "B3u (∥ a)", "relative_intensity": 0, "raman_active": false, "kinetic_energy": "Mg 69%, O 18%"}, {"frequency_cm-1": 233, "symmetry": "B1g", "relative_intensity": null, "raman_active": true, "kinetic_energy": "Mg 75%, O 21%"}, {"frequency_cm-1": 239, "symmetry": "Au", "relative_intensity": null, "raman_active": false, "kinetic_energy": "O 94%"}, {"frequency_cm-1": 266, "symmetry": "B1u (∥ c)", "relative_intensity": 64, "raman_active": false, "kinetic_energy": "O 76%, Mg 18%", "motion": "stretches Mg–O"}, {"frequency_cm-1": 267, "symmetry": "B3u (∥ a)", "relative_intensity": 16, "raman_active": false, "kinetic_energy": "O 77%, Mg 21%"}, {"frequency_cm-1": 295, "symmetry": "B2u (∥ b)", "relative_intensity": 8, "raman_active": false, "kinetic_energy": "Mg 52%, O 36%"}, {"frequency_cm-1": 301, "symmetry": "Ag", "relative_intensity": null, "raman_active": true, "kinetic_energy": "O 63%, Mg 34%", "motion": "stretches Mg–O"}, {"frequency_cm-1": 312, "symmetry": "B3g", "relative_intensity": null, "raman_active": true, "kinetic_energy": "O 66%, Mg 30%"}, {"frequency_cm-1": 314, "symmetry": "B1u (∥ c)", "relative_intensity": 15, "raman_active": false, "kinetic_energy": "O 74%", "motion": "stretches Hf–O"}, {"frequency_cm-1": 341, "symmetry": "B2u (∥ b)", "relative_intensity": 52, "raman_active": false, "kinetic_energy": "O 95%", "motion": "stretches Hf–O"}, {"frequency_cm-1": 344, "symmetry": "B3g", "relative_intensity": null, "raman_active": true, "kinetic_energy": "Mg 57%, O 36%", "motion": "stretches Mg–O"}, {"frequency_cm-1": 347, "symmetry": "B1u (∥ c)", "relative_intensity": 3, "raman_active": false, "kinetic_energy": "Mg 48%, O 38%"}, {"frequency_cm-1": 348, "symmetry": "B3u (∥ a)", "relative_intensity": 73, "raman_active": false, "kinetic_energy": "O 91%", "motion": "stretches Mg–O"}, {"frequency_cm-1": 362, "symmetry": "B1g", "relative_intensity": null, "raman_active": true, "kinetic_energy": "O 94%", "motion": "stretches Mg–O"}, {"frequency_cm-1": 362, "symmetry": "Ag", "relative_intensity": null, "raman_active": true, "kinetic_energy": "O 91%"}, {"frequency_cm-1": 372, "symmetry": "B2u (∥ b)", "relative_intensity": 47, "raman_active": false, "kinetic_energy": "O 61%, Mg 39%"}, {"frequency_cm-1": 372, "symmetry": "Ag", "relative_intensity": null, "raman_active": true, "kinetic_energy": "Mg 44%, O 37%, Hf 19%"}, {"frequency_cm-1": 395, "symmetry": "B2u (∥ b)", "relative_intensity": 30, "raman_active": false, "kinetic_energy": "O 86%", "motion": "stretches Mg–O"}, {"frequency_cm-1": 444, "symmetry": "B3g", "relative_intensity": null, "raman_active": true, "kinetic_energy": "O 96%", "motion": "stretches Hf–O"}, {"frequency_cm-1": 465, "symmetry": "Ag", "relative_intensity": null, "raman_active": true, "kinetic_energy": "O 96%", "motion": "stretches Hf–O"}, {"frequency_cm-1": 466, "symmetry": "B1u (∥ c)", "relative_intensity": 70, "raman_active": false, "kinetic_energy": "O 84%", "motion": "stretches Hf–O"}, {"frequency_cm-1": 474, "symmetry": "B3g", "relative_intensity": null, "raman_active": true, "kinetic_energy": "O 98%", "motion": "stretches Hf–O"}, {"frequency_cm-1": 519, "symmetry": "Ag", "relative_intensity": null, "raman_active": true, "kinetic_energy": "O 100%", "motion": "stretches Hf–O"}, {"frequency_cm-1": 535, "symmetry": "Au", "relative_intensity": null, "raman_active": false, "kinetic_energy": "O 95%", "motion": "stretches Hf–O"}, {"frequency_cm-1": 555, "symmetry": "B3u (∥ a)", "relative_intensity": 100, "raman_active": false, "kinetic_energy": "O 96%", "motion": "stretches Hf–O"}, {"frequency_cm-1": 582, "symmetry": "B1u (∥ c)", "relative_intensity": 4, "raman_active": false, "kinetic_energy": "O 99%", "motion": "stretches Hf–O"}, {"frequency_cm-1": 617, "symmetry": "B2u (∥ b)", "relative_intensity": 0, "raman_active": false, "kinetic_energy": "O 91%", "motion": "stretches Hf–O"}, {"frequency_cm-1": 636, "symmetry": "B2g", "relative_intensity": null, "raman_active": true, "kinetic_energy": "O 98%", "motion": "stretches Hf–O"}, {"frequency_cm-1": 641, "symmetry": "B3g", "relative_intensity": null, "raman_active": true, "kinetic_energy": "O 96%", "motion": "stretches Hf–O"}, {"frequency_cm-1": 645, "symmetry": "B1g", "relative_intensity": null, "raman_active": true, "kinetic_energy": "O 98%", "motion": "stretches Hf–O"}, {"frequency_cm-1": 689, "symmetry": "B1u (∥ c)", "relative_intensity": 6, "raman_active": false, "kinetic_energy": "O 97%", "motion": "stretches Hf–O"}, {"frequency_cm-1": 699, "symmetry": "B2u (∥ b)", "relative_intensity": 47, "raman_active": false, "kinetic_energy": "O 97%", "motion": "stretches Hf–O"}, {"frequency_cm-1": 732, "symmetry": "Ag", "relative_intensity": null, "raman_active": true, "kinetic_energy": "O 97%", "motion": "stretches Hf–O and Mg–O"}, {"frequency_cm-1": 746, "symmetry": "B3g", "relative_intensity": null, "raman_active": true, "kinetic_energy": "O 90%", "motion": "stretches Hf–O and Mg–O"}]}, "structure": {"cell": {"a": 3.953, "b": 10.297, "c": 10.407}, "sites": [["Mg", "4c", 0, 0.1854, 0.25], ["Hf", "8f", 0, 0.1369, 0.5684], ["O", "4c", 0, 0.7717, 0.25], ["O", "8f", 0, 0.0491, 0.1136], ["O", "8f", 0, 0.3063, 0.0672]], "relaxed_in": "r²SCAN", "starting_structure": "a guess, made by putting other elements into another crystal's structure, and relaxing or resizing it with learned potentials"}, "ground_state": {"method": "r²SCAN", "program": "dft", "energy_above_hull_meV_per_atom": 42, "magnetic_order": "none"}, "notes_on_the_results": {"notes": ["The Born charges, as means over directions and each element's atoms, are 2.17 for Mg, 4.75 for Hf and −2.33 for O. A line's dipole needn't follow from the mean Born charges, since their principal values run from −3.85 to −1.00 for O."]}, "run_times": {"this_property": ["r²SCAN DFPT Γ-point phonons, permittivity and Born charges with their ground state (16 atoms, 48 k-points, further k-points of its own for the field's response): 34 s on 16 vCPUs (AMD EPYC)."]}}